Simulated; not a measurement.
{"film": "amorphous In–Ga oxide (In:Ga = 1:1)", "defect": "one F in place of an O", "series": "F atoms in place of O in amorphous In–Ga oxide (In:Ga = 1:1), from site to site", "method": "Plane-wave PAW DFT in our DFT code, at the one k-point (¼, ¼, ¼) and at the film's own fixed lattice. r²SCAN found the structures, with the middle of a smooth cutoff at 330 eV in the searches and then at 540 eV. HSE06, DD-PBE0 and HISS are single points at those structures, at 510 eV. DD-PBE0 has 1/ε∞ = 0.275 of exact exchange, by the film's calculated ε∞, and HISS is a double range-separated hybrid. An even number of electrons was relaxed without spin, and then tested for a lower magnetic state in r²SCAN, but not in the hybrids. \"HSE06, relaxed\" is no single point, but has each structure converged again in HSE06. At each charge DFT relaxed starting structures about the site. Where a first round of those gave a form of the wanted sort, with an even number of electrons, a learned potential proposed more. The lowest form of that sort was taken, which needn't be the lowest in the cell. Where hops were searched, it then settled, step by step, into any lower minimum that it reaches with its charge kept, either over less than 0.2 eV or, if that minimum is no hop away, by a way no higher than its lowest hop. The film wasn't annealed about it. At +1 it's the ion F⁻ at the chosen O's site, or within 2.5 Å of it. At −1, r²SCAN searched for a form that traps two further electrons on metals, of which one lies within 4.2 Å of that site or of the ion. Where there is none, or the level (+1/−1) lies over the conduction edge, it's a shallow donor as far as this search shows, and any such trap is at most metastable. Its starts had the ion at or beside its site, so that form and level are for an ion that has had no time to diffuse away. Parting into a neutral vacancy and a distant ion is often lower, and is estimated apart, where both were calculated. That adds the vacancy's formation energy to that of the added ion that is its cell's lowest in r²SCAN, with no interaction or barrier. Charge 0 wasn't searched, since all three traps of one electron that we tested gave it to the band in a larger cell. A hop moves the defect by over 1.5 Å, or changes which anions are bonded to each other. It keeps its charge all the way, and in r²SCAN has a barrier back of at least 0.15 eV. Ways on which the charge leaves for a band weren't aimed at, and don't count. A move of under 2.5 Å counts only if the ion both loses a metal and gains one. Changing places with an O was hardly searched. A hop may only cross the void that it's in, and leaving that can take several times as much, so the lowest doesn't show how mobile it is. Its hops were aimed at places between the film's atoms. Most leave its own site vacant, though an O may move in. Those by way of a second vacancy, which may be far lower, weren't searched. A hop's barrier is r²SCAN's highest saddle over the start, with no zero-point energy or correction for images. Where it has several, those within 0.1 eV of that one were tested too, and some lower ones, as where its prefactor is large. Its rate adds the waiting time over any of them that lengthens the wait by a quarter or more in some method. An untested one may still be the slowest. A rate is along that one way, and counts no time in any minimum but the start. A hop's end may fall further. A single hop may be undone, so these aren't the activation energies of diffusion. Climbing-image nudged elastic bands (NEBs) ran towards the likeliest neighbouring minima. A saddle was sought at each hump, and any that converged was relaxed down both sides, until saddles, or NEBs with no hump, joined the two ends, or a few rounds had run. The lowest hops found are given, with each sort of end in turn. Rates are from harmonic transition-state theory with quantum modes and no thermal expansion, times Skodje and Truhlar's tunnelling factor for a parabolic barrier. A prefactor is one saddle's rate divided by exp(−barrier/kT), so it includes the zero-point energy, which the barrier leaves out. Every method's rate has r²SCAN's prefactor, in which any other mode within 15 cm⁻¹ of zero counts as 15. The modes are the whole cell's, at the lower cutoff. Structures and charges are r²SCAN's. A way that was still unjoined after a few rounds of NEBs was dropped, unless those put it under every joined hop, in which case more were run. In, Ga and Zn count as bonded to O, F or N within 2.65, 2.35 and 2.5 Å, and to Cl within 0.35 more. Two anions are bonded within 2.1 Å, or 2.3 with Cl. A metal's count of O leaves out an added O₂. Its bond to O is broken or made if it passes that length by 0.15 Å on both sides.", "film's_making": "The film is modelled by 8 cubic, periodic and stoichiometric cells of 180 atoms, with no surface and no hydrogen of their own. A learned potential cooled each from a melt, at 10 K/ps from 1,900 to 700 K, at no pressure. r²SCAN relaxed the cells to zero pressure, though a cube keeps a shear stress of about 1 GPa, and aged them: it put a vacancy (neutral, and +2) or a proton at each O, or a hydride beside each metal atom, relaxed, undid that and relaxed again, and kept any form that was over 0.04 eV lower with no O–O or metal–metal bond. A wider search can still find lower ones. A sputtered or ALD film isn't made so, and its structure may differ.", "known_errors": "At 14 sites of seven such defects in two compositions, r²SCAN's search was repeated with about twice the starts and paths. Two, of F and Cl in an O's place, found lower starts and hadn't ended. Of the others' 14 lowest barriers, eight stayed within 0.05 eV, and six fell, by 3 to 23%, so a lower hop is often missed. Converged again in cells four times as large, in r²SCAN at the lower cutoff, 13 barriers moved by 0.06 eV (root mean square; 4% of their mean), and one of them by about 20%. Another, which moves 26 atoms, didn't converge there. At the same structures, 94 r²SCAN barriers, none of them O₂'s, differed in VASP by 0.05 eV (root mean square; 4% of their mean), and the oxide ion's by 9%. Against the RPA at the same structures, 131 barriers of F, Cl, N₂ and the oxide ion differed by 8% in r²SCAN, 4% in HSE06, 5% in DD-PBE0 and 14% in HISS (root mean squares, over their mean of 1.3 eV). These defects' prefactors weren't tested, and nor was the harmonic approximation.", "lab_check": "We know of no measured barrier or rate that is surely this defect's, so these values are unchecked.", "cell": {"atoms": "In36 Ga36 O108", "side_Å": 13.23, "film's_density_g/cm³": 6.02}, "site": "cell 6, site 76 (InGa2), an O that was chosen at random, apart from its cell's others", "charges": [{"charge": "+1", "start": {"it_is": "a fluoride ion", "its_anions": [{"atom": "F", "its_metals_(and_how_many_O_each_has)": "Ga at 1.90 Å (4 O), In at 2.24 Å (4 O)", "Bader_charge_e": -0.8}]}, "search": "18 relaxations at neighbouring places, 9 NEBs and 8 saddles, some of which may be the same", "hops": [{"hop": "F moves to another place", "its_move_Å": 3.92, "its_metals": {"kept": "none", "lost": "InGa", "gained": "InGa"}, "from_its_site_at_the_start_and_the_end_Å": [0.6, 3.4], "an_O_ends_within_1_Å_of_where_it_was": false, "saddles_on_the_way": 2, "film's_change": {"furthest_move": "F by 3.92 Å", "move_over_0.5_Å": "1 F, 3 O and 1 In", "bonds_broken": "3 In–O", "bonds_made": "3 In–O"}, "saddle": {"its_unstable_mode_moves_most": "F", "its_anions": [{"atom": "F", "its_metals_(and_how_many_O_each_has)": "Ga at 1.88 Å (4 O), In at 2.65 Å (5 O)", "Bader_charge_e": -0.81}], "atoms_within_3.5_Å_of_the_moving_F_xyz": "F 0.00 0.00 0.00; Ga -0.96 -0.22 -1.60; O -2.41 -0.02 -0.31; Ga 2.40 0.06 0.87; O 1.84 1.72 0.40; O 2.14 -1.38 -0.23; Ga -2.15 -0.21 1.46; In -0.04 2.42 1.06; O -1.08 1.05 2.27; O 0.50 -0.46 -2.72; O 1.90 -0.56 2.57; O -1.66 1.31 -2.57; O -1.53 -1.69 2.51; In 0.05 -0.26 3.44; In 2.40 -1.15 -2.27", "imaginary_wavenumber_cm⁻¹": 74}, "end": {"it_is": "a fluoride ion", "its_anions": [{"atom": "F", "its_metals_(and_how_many_O_each_has)": "Ga at 1.90 Å (4 O), In at 2.19 Å (5 O)", "Bader_charge_e": -0.8}]}, "end_over_the_start_eV": {"r²SCAN": 1.02, "HSE06": 1.01, "DD-PBE0": 1.0, "HISS": 0.98, "HSE06, relaxed": 1.0}, "barrier_eV": {"r²SCAN": 1.32, "HSE06": 1.3, "DD-PBE0": 1.3, "HISS": 1.31, "HSE06, relaxed": 1.28}, "barrier's_range_across_methods": {"eV": 0.03, "percent_of_their_mean": 3}, "zero-point_change_eV": 0.01, "rates": {"100 °C": {"prefactor_THz": 16.0, "log10_of_the_rate_per_second": {"r²SCAN": -4.6, "HSE06": -4.3, "DD-PBE0": -4.3, "HISS": -4.5, "HSE06, relaxed": -4.1}, "range_in_decades": 0.5}, "250 °C": {"prefactor_THz": 18.0, "log10_of_the_rate_per_second": {"r²SCAN": 0.6, "HSE06": 0.8, "DD-PBE0": 0.8, "HISS": 0.6, "HSE06, relaxed": 0.9}, "range_in_decades": 0.3}, "400 °C": {"prefactor_THz": 19.0, "log10_of_the_rate_per_second": {"r²SCAN": 3.4, "HSE06": 3.6, "DD-PBE0": 3.6, "HISS": 3.5, "HSE06, relaxed": 3.7}, "range_in_decades": 0.3}}}], "barriers_of_the_other_hops_that_were_found,_in_r²SCAN_at_the_lower_cutoff_eV": [1.39, 1.72, 1.94, 2.42, 3.16]}], "note_on_the_runs": "A run of rough relaxations has up to four, with the time of all and the steps of the longest.", "run_times": ["rough r²SCAN relaxations of a search, in our DFT code, 5 runs (180 atoms): 638 to 1,438 s each on 4 vCPUs (AMD EPYC, Intel Xeon).", "rough r²SCAN bands, with their saddles and descents, in our DFT code, 9 runs (180 atoms): 487 to 6,534 s each on 4 vCPUs (AMD EPYC, Intel Xeon).", "r²SCAN saddle search and single point, in our DFT code (180 atoms): 274 s on 8 vCPUs (AMD EPYC).", "single points in HSE06, DD-PBE0, HISS, with the search for lower states, in our DFT code, 2 runs (180 atoms): 991 to 1,590 s each on 16 vCPUs (AMD EPYC, Intel Xeon).", "HSE06 saddle search and single point, in our DFT code (180 atoms): 1,562 s on 16 vCPUs (Intel Xeon).", "r²SCAN relaxation and single point, in our DFT code (180 atoms): 212 s on 8 vCPUs (AMD EPYC).", "HSE06 relaxation and single point, in our DFT code (180 atoms): 504 s on 16 vCPUs (AMD EPYC).", "the whole cell's rough r²SCAN force constants, by finite differences, in our DFT code, 2 runs (180 atoms): 260 to 270 s each on one H100."]}